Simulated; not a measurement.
{"formula": "Nb2Mo4Si5", "space_group": "Ibam", "property": "plasma frequency and Fermi velocity", "method": {"name": "r²SCAN", "program": "The DFT code and BoltzTraP2 26.3.1", "known_error": "In our tests on 28 metals, its plasma frequencies missed the measured ones by 13% in the median and were mostly too high, most of all in the magnets Fe and FeSn, at 1.7 and 2.6 times the measured."}, "notes": ["BoltzTraP2 interpolated the bands from 2002 irreducible k-points. The sums over the Fermi surface are at 300 K, without spin–orbit coupling. The plasma frequency is Drude's, unscreened. All electrons are taken to have one mean free path λ, which isn't calculated. Correlations that make electrons heavier are left out."], "values": {"plasma_frequency_eV": 2.74, "rms_fermi_velocity_1e5_m_per_s": 2.67, "resistivity_times_mean_free_path_1e-16_ohm_m2": 18.9, "lowest_plasma_frequency_eV": 1.83, "highest_plasma_frequency_eV": 3.49, "resistivity_times_mean_free_path_along_best_axis_1e-16_ohm_m2": 12.7, "resistivity_times_mean_free_path_along_worst_axis_1e-16_ohm_m2": 35.5}, "structure": {"cell": {"a": 7.761, "b": 16.301, "c": 5.072}, "sites": [["Nb", "8j", 0.1199, 0.1416, 0], ["Mo", "8g", 0, 0.3076, 0.25], ["Mo", "8j", 0.2469, 0.4388, 0], ["Si", "4a", 0, 0, 0.25], ["Si", "8j", 0.0794, 0.5635, 0], ["Si", "8j", 0.2055, 0.7882, 0]], "relaxed_in": "r²SCAN", "starting_structure": "a guess, made by putting other elements into another crystal's structure, and relaxing or resizing it with learned potentials"}, "ground_state": {"method": "r²SCAN", "program": "dft", "energy_above_hull_meV_per_atom": 23, "magnetic_order": "none"}, "notes_on_the_results": {"notes": ["The plasma frequency is 3.49 eV along c, 2.65 along a and 1.83 along b, with a root mean square of 2.74. On their own k-mesh, these sums have 0.59 states per eV and atom at the Fermi level.", "The resistivity times λ is 12.7 × 10⁻¹⁶ Ω m² along c, 19.4 along a and 35.5 along b, with a harmonic mean of 18.9."]}, "run_times": {"this_property": ["r²SCAN single point with band energies, 11 runs (22 atoms, 135 k-points): from 13 s (bands at 50 k-points) to 74 s (bands at 320 k-points) on 16 vCPUs, summing to 7.5 min.", "BoltzTraP2, band interpolation and Boltzmann transport, 5 runs (22 atoms): from 3 s (11 bands, 50 irreducible k-points) to 19 s (12 bands, 2,002 irreducible k-points) on 4 vCPUs (Intel Xeon), summing to 35 s.", "Together these used 2.0 vCPU-hours."]}}